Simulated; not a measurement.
{"film": "amorphous In–Ga–Zn oxide (In:Ga:Zn = 1:2:1)", "defect": "an added N₂ molecule", "series": "N₂ molecules in amorphous In–Ga–Zn oxide (In:Ga:Zn = 1:2:1), from site to site", "method": "Plane-wave PAW DFT in our DFT code, at the one k-point (¼, ¼, ¼) and at the film's own fixed lattice. r²SCAN found the structures, with the middle of a smooth cutoff at 330 eV in the searches and then at 540 eV. HSE06, DD-PBE0 and HISS are single points at those structures, at 510 eV. DD-PBE0 has 1/ε∞ = 0.287 of exact exchange, by the film's calculated ε∞, and HISS is a double range-separated hybrid. An even number of electrons was relaxed without spin, and then tested for a lower magnetic state in r²SCAN, but not in the hybrids. \"HSE06, relaxed\" is no single point, but has each structure converged again in HSE06. At each charge DFT relaxed starting structures about the site. Where a first round of those gave a form of the wanted sort, with an even number of electrons, a learned potential proposed more. The lowest form of that sort was taken, which needn't be the lowest in the cell. Where hops were searched, it then settled, step by step, into any lower minimum that it reaches with its charge kept, either over less than 0.2 eV or, if that minimum is no hop away, by a way no higher than its lowest hop. The film wasn't annealed about it. Only whole, neutral N₂ was searched. The first starts lay within about 3.5 Å of the chosen O, and were followed wherever they relaxed to. No dispersion correction was added, which would lower a molecule's energy in the film. Its turning and rattling are treated as harmonic vibrations, which is crude in a wide void. A formation energy counts from the free molecule at rest. The edges are from a 2×2×2 mesh through Γ. Electrons that spread over more than a quarter of the atoms are the band's, and give no value. Atoms' charges and spins, lengths and harmonic wavenumbers are r²SCAN's, the last with all but the defect's own atoms held. A free energy adds the ideal gases, those atoms' modes and an O₂'s spin states, less the chosen O's three modes for each O of the film that those atoms include or replace, and no other change in the film's vibrations or edges. To see whether the glass itself had relaxed, each of r²SCAN's forms was undone and relaxed, which can miss a gain. A form one hop away wasn't, and may include one. It's the end of a hop that was recorded, and others may end lower. In, Ga and Zn count as bonded to O, F or N within 2.65, 2.35 and 2.5 Å, and to Cl within 0.35 more. Two anions are bonded within 2.1 Å, or 2.3 with Cl. A metal's count of O leaves out an added O₂. Its bond to O is broken or made if it passes that length by 0.15 Å on both sides. Coordinates are in Å from the middle of the defect's anions, or from the O that has most of a lone hole, as are a form's distances to the chosen site and to other forms. The film's change leaves out any atom that is added or taken out, with its bonds.", "film's_making": "The film is modelled by 8 cubic, periodic and stoichiometric cells of 171 atoms, with no surface and no hydrogen of their own. A learned potential cooled each from a melt, at 10 K/ps from 1,900 to 700 K, at no pressure. r²SCAN relaxed the cells to zero pressure, though a cube keeps a shear stress of about 1 GPa, and aged them: it put a vacancy (neutral, and +2) or a proton at each O, or a hydride beside each metal atom, relaxed, undid that and relaxed again, and kept any form that was over 0.04 eV lower with no O–O or metal–metal bond. A wider search can still find lower ones. A sputtered or ALD film isn't made so, and its structure may differ.", "known_errors": "At 30 sites of ten such defects in three compositions, r²SCAN's search was repeated with up to twice the starts and other random shakes. Of their 55 forms, 51 kept their energy within 0.05 eV. The other four differed by 0.3 to 0.5 eV (20 to 35% of r²SCAN's mean gap), two each way, so a search can miss a lower form. In cells four times as large, relaxed again in r²SCAN at the lower cutoff and with no new search, 55 formation energies moved by 0.13 eV, and 39 levels by 0.12 (root mean squares; both about 9% of that gap). Those of charged added O, of two holes and of two trapped electrons moved by up to 0.5. At the same structures, 16 r²SCAN levels differed in VASP by 0.04 eV, and 47 formation energies by 0.08 (root mean squares; 3 and 6% of that gap).", "lab_check": "No energy or level of this defect in an amorphous film was compared with a measurement, so those and their trends with composition are unchecked.", "cell": {"atoms": "In18 Ga36 Zn18 O99", "side_Å": 12.81, "film's_density_g/cm³": 5.66}, "site": "cell 7, site 85, an O that was chosen beside its cell's widest void", "cell's_gap_eV": {"r²SCAN": 1.63, "HSE06": 2.77, "DD-PBE0": 3.84, "HISS": 3.74, "HSE06, relaxed": 2.82}, "charges": [{"charge": "0", "starting_structures": "27", "it_is": "an N₂ molecule", "bonds": ["N–N at 1.094 Å"], "its_anions": [{"atom": "N", "its_metals_(and_how_many_O_each_has)": "Zn at 2.36 Å (4 O)", "Bader_charge_e": -0.09}, {"atom": "N", "its_metals_(and_how_many_O_each_has)": "none", "Bader_charge_e": 0.0}], "from_the_chosen_site_Å": 2.69, "film's_change": {"furthest_move": "Ga by 1.34 Å", "move_over_0.5_Å": "1 Ga, 1 In and 1 O", "bonds_broken": "1 In–O, 2 Ga–O and 1 Zn–O", "bonds_made": "2 In–O and 1 Ga–O"}, "atoms_within_3.5_Å_xyz": "N -0.44 0.31 0.10; N 0.44 -0.31 -0.10; Zn -2.06 0.14 1.81; O -0.42 -0.31 2.70; Ga 0.99 2.52 0.77; O 0.15 2.73 -0.81; O -0.25 -2.76 0.79; O 2.45 1.38 0.67; O -0.60 -2.14 -1.97; Ga 1.32 -2.66 -0.11; O 0.62 0.25 -2.92; O -2.68 -1.32 0.62; O -2.14 0.67 -2.07; Ga -1.04 -0.60 -2.90; Ga -1.45 2.30 -1.59; Zn 0.11 -2.18 2.57; O 2.23 -1.98 -1.59; O 2.44 -2.06 1.19; Zn 3.27 -0.32 0.98", "its_own_atoms'_wavenumbers_cm⁻¹": [2382, 271, 217, 206, 197, 166], "formation_energy_eV": {"r²SCAN": 1.05, "HSE06": 1.39, "DD-PBE0": 1.3, "HISS": 1.13, "HSE06, relaxed": 1.38}, "to_add_for_a_free_energy_eV": {"against": "1 bar of N₂"}}], "notes": ["At charge 0, the film doesn't go back once the defect is undone, but in r²SCAN stays 0.29 eV over where it began."], "note_on_the_runs": "A run of rough relaxations has up to four, with the time of all and the steps of the longest.", "run_times": ["rough r²SCAN relaxations of a search, in our DFT code, 8 runs (171 to 173 atoms): 87 to 971 s each on 4 vCPUs (AMD EPYC, Intel Xeon).", "relaxations with a learned potential, and not DFT (173 atoms): 7 s on one shared H100.", "r²SCAN relaxation and single point, in our DFT code, 2 runs (171 to 173 atoms): 244 to 592 s each on 8 vCPUs (Intel Xeon).", "single points in HSE06, DD-PBE0, HISS, with the search for lower states, in our DFT code (173 atoms): 42 s on one H100.", "HSE06 relaxation and single point, in our DFT code (173 atoms): 30 s on one H100.", "r²SCAN force constants by finite differences, in our DFT code, 2 runs (171 to 173 atoms): 356 to 777 s each on 8 vCPUs (Intel Xeon).", "the molecule N₂ in each method, with its modes, in our DFT code (2 atoms): 206 s on 8 vCPUs (AMD EPYC).", "rough r²SCAN relaxations of a search, in our DFT code (171 atoms): 40 s on 8 vCPUs (AMD EPYC).", "r²SCAN relaxation and single point, in our DFT code (171 atoms): 12 s on one H200.", "single points in HSE06, DD-PBE0, HISS, with the search for lower states, in our DFT code (171 atoms): 53 s on one H200.", "HSE06 relaxation and single point, in our DFT code (171 atoms): 22 s on one H200.", "single points in r²SCAN, HSE06, DD-PBE0, HISS, with the search for lower states, in our DFT code (171 atoms): 122 s on one H200.", "single points in HSE06, with the search for lower states, in our DFT code (171 atoms): 40 s on one H200."]}